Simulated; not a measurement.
{"material": "P-4m2 Si₃Ge(112) [diamond structure (110)] on Pnma YScO₃(100)", "family": "junctions of semiconductors and insulators", "design": {"substrate": "YScO3", "film": "Si3Ge", "fit": 1}, "method": "One abrupt interface between two stoichiometric slabs in vacuum, at 0 K, with the film strained to the substrate. Indices are on the axes of each space group's standard setting. Each crystal was relaxed beforehand in r²SCAN+rVV10 in VASP. The learned potential PET-MAD ranked its faces and endings, and with D3 chose the arrangement, and but for magnetic metals and some other magnets set the film's thinning and inner displacements and each slab's far face, which DFT holds as they are. r²SCAN+rVV10 in our DFT code (PAW, 480 eV, dipole correction) relaxed up to 6 Å on each side of the interface, and the same atoms of each slab alone, for up to three pairs of endings. The values are those of the pair with the highest work of separation less the cost of its two cuts, which is the potential's less what the bare slabs gain in DFT. Band edges are those of the unstrained bulk crystals in HSE06, plus any spin–orbit shift from r²SCAN in VASP, lined up by the atoms' potentials in each slab's middle, and followed to the interface along any field there.", "check_against_measurements": {"summary": "The valence offsets were compared with published measurements on 103 pairs, whatever face was measured, and the conduction offsets on 40, many of them derived from measured gaps. They were 0.91 and 0.93 eV off (root mean square). Half of the valence offsets were within 0.38 eV, but 19 missed by over 1 eV, and the worst by 3.9 eV. Sorted afterwards, those with a face that is said to be made neutral by a partly filled plane, or with a warning of a field, did no better than predicting no change, and those with a gap of over 6 eV were about 1.2 eV off. The work and the dipole are unchecked. About a fifth of the library was added after this comparison: most of its magnets, ordered alloys and semimetals, every crystal of over 24 atoms, and those with Pr, Nd or a noble gas.", "properties": {"valence offset": {"bar": "missed, with a mean error in a change of 0.92 eV, against a bar of 0.35 and 1.76 for predicting no change", "least_change_taken_as_resolved": "0.95 eV"}, "conduction offset": {"bar": "missed, with a mean error in a change of 0.70 eV, against a bar of 0.35 and 1.42 for predicting no change", "least_change_taken_as_resolved": "0.95 eV"}}}, "warnings": ["Si₃Ge is a small ordered cell, which stands for a crystal whose mixed atoms are usually disordered. Its gap and band edges may differ from a random one's by a few tenths of an eV.", "Nothing tests how far the two crystals would react in time, or whether this interface could be grown. Other faces, endings or oxygen contents can give very different values."], "caution": "Some of these results are doubtful; see the notes after them.", "substrate": {"formula": "YScO3", "space_group": "Pnma", "lattice_lengths_A": [5.715, 7.888, 5.417], "face": "(100)", "cells_in_the_ending": 1, "outer_planes_before_relaxing": "O₂, YO at 0.8 Å, Sc₂ at 1.1 Å, YO at 1.4 Å", "on_the_relaxed_bare_face": "each element's outermost atom lies at a depth of 0.0 Å for O, 0.7 Å for Y and 0.9 Å for Sc", "hse06_gap_eV": 6.3, "r2scan_rvv10_gap_without_spin_orbit_coupling_eV": 5.03, "spin_orbit_coupling_included": true, "bare_ionisation_energy_eV": 7.09, "bare_electron_affinity_eV": 0.79}, "film": {"formula": "Si3Ge", "space_group": "P-4m2", "lattice_lengths_A": [3.868, 3.868, 5.496], "face": "(112)", "cells_in_the_ending": 1, "outer_planes_before_relaxing": "Si₃Ge, Si₃Ge at 2.0 Å", "on_the_relaxed_bare_face": "each element's outermost atom lies at a depth of 0.0 Å for Ge and 0.3 Å for Si", "note": "The lattice lengths are the unstrained crystal's, and the bare levels the strained film's.", "hse06_gap_eV": 0.82, "r2scan_rvv10_gap_without_spin_orbit_coupling_eV": 0.47, "spin_orbit_coupling_included": true, "bare_ionisation_energy_eV": 5.24, "bare_electron_affinity_eV": 4.42}, "fit": "1 cell of Si₃Ge(112) on 1 of YScO₃(100), with [1-10] along [001], in 42.7 Å² and 122 atoms; the film is strained by +1.7% and −1.0% in the plane and +0.1% along its normal", "values": {"valence_offset_eV": 3.64, "conduction_offset_eV": -1.83, "work_of_separation_J_per_m2": 1.88, "shortest_distance_across_A": 1.72, "interface_dipole_eV": 1.79, "alignment": "straddling (type I), with the lower conduction edge in Si₃Ge and the higher valence edge in Si₃Ge"}, "standard_errors": {}, "definitions": {"valence_offset_eV": "The film's valence edge less the substrate's.", "conduction_offset_eV": "The film's conduction edge less the substrate's.", "work_of_separation_J_per_m2": "The energy to part the interface into two relaxed slabs, with the film still strained.", "shortest_distance_across_A": "The shortest distance between an atom of the substrate and one of the film.", "interface_dipole_eV": "How far joining raises the film's levels against the substrate's, from where a common vacuum level puts them."}, "search": ["the learned potential PET-MAD, with D3's dispersion, relaxed 32 placings, and has a work of separation of 1.95 J/m² for this one", "YScO₃ ends, before relaxing and in one cell of its face, in O₂, YO at 0.8 Å, Sc₂ at 1.1 Å, YO at 1.4 Å", "Si₃Ge ends, before relaxing and in one cell of its face, in Si₃Ge, Si₃Ge at 2.0 Å", "Si₃Ge's indices are on its ordered cell's axes, and its (112) is the (110) face of its parent diamond structure", "the far face of Si₃Ge, away from the interface, is capped with hydrogen, which the count of atoms includes"], "other_endings": [], "bonding": "shortest distance across 1.72 Å (Si–O, the film's atom first); contacts within 1.17 times their covalent radii and 0.7 Å of both atoms' shortest: Si–O 4.7 per nm² at 1.72 Å, Ge–Y 2.3 per nm² at 2.81 Å, Si–Y 2.3 per nm² at 3.28 Å", "structure": {"cell_A": [[5.417, 0.0, 0.0], [0.0, 7.888, 0.0], [0.0, 0.0, 57.6]], "symbols": "O O Y O Sc Sc O Y O O O O Y O Sc Sc O Y O O O O Y O Sc Sc O Y O O O O Y O Sc Sc O Y O O O O Y O Sc Sc O Y O O O O Y O Sc Sc O Y O O O O Y O Sc Sc O Y O O Si Ge Si Si Si Ge Si Si Si Ge Si Si Si Ge Si Si Si Ge Si Si Si Ge Si Si Si Ge Si Si Si Ge Si Si Si Ge Si Si Si Ge Si Si Si Ge Si Si Si Ge Si Si H H H H", "substrate_atoms": 70, "positions_from_the_learned_potential_A": [[3.43, 3.81, 7.29], [3.43, 0.14, 7.29], [2.8, 5.92, 7.97], [0.57, 1.97, 7.74], [5.25, 0.12, 8.15], [5.25, 3.83, 8.15], [4.91, 5.92, 8.3], [2.65, 1.98, 8.3], [1.57, 4.49, 9.25], [1.57, 7.35, 9.25], [4.4, 3.44, 9.9], [4.4, 0.51, 9.9], [0.15, 5.92, 10.56], [1.99, 1.97, 10.57], [2.67, 0.02, 10.93], [2.67, 3.92, 10.93], [3.39, 5.92, 11.18], [5.3, 1.97, 11.32], [1.04, 4.48, 12.08], [1.05, 7.35, 12.08], [3.73, 3.41, 12.69], [3.73, 0.53, 12.69], [2.61, 5.92, 13.43], [0.7, 1.97, 13.47], [0.0, 0.0, 13.79], [0.0, 3.94, 13.79], [4.71, 5.92, 14.12], [2.81, 1.97, 14.15], [1.68, 4.48, 14.89], [1.68, 7.36, 14.89], [4.39, 3.41, 15.55], [4.39, 0.53, 15.55], [0.1, 5.92, 16.28], [2.01, 1.97, 16.32], [2.71, 0.0, 16.65], [2.71, 3.94, 16.65], [3.41, 5.92, 16.97], [5.31, 1.97, 17.01], [1.03, 4.48, 17.75], [1.03, 7.36, 17.75], [3.73, 3.41, 18.4], [3.73, 0.53, 18.4], [2.61, 5.92, 19.14], [0.7, 1.97, 19.18], [0.0, 0.0, 19.51], [0.0, 3.94, 19.51], [4.71, 5.92, 19.83], [2.81, 1.97, 19.87], [1.68, 4.48, 20.61], [1.68, 7.36, 20.61], [4.4, 3.43, 21.27], [4.4, 0.52, 21.27], [0.1, 5.91, 22.03], [2.05, 1.97, 22.1], [2.72, 7.86, 22.3], [2.72, 3.97, 22.3], [3.38, 5.92, 22.64], [5.31, 1.97, 22.68], [1.09, 4.45, 23.51], [1.09, 7.37, 23.51], [3.77, 3.47, 24.1], [3.78, 0.48, 24.08], [2.65, 5.9, 24.79], [0.56, 1.97, 24.82], [0.0, 7.83, 25.2], [5.41, 4.0, 25.21], [4.81, 5.92, 25.14], [2.64, 1.97, 25.23], [1.84, 4.14, 26.23], [1.85, 7.65, 26.22], [5.32, 5.94, 49.09], [1.18, 3.93, 49.07], [1.19, 0.02, 49.06], [5.26, 1.95, 49.05], [2.58, 0.02, 47.16], [3.91, 5.91, 47.16], [3.91, 1.98, 47.14], [2.56, 3.92, 47.13], [5.28, 2.0, 45.23], [1.19, 7.88, 45.22], [1.2, 3.95, 45.21], [5.27, 5.89, 45.19], [2.56, 3.97, 43.28], [3.89, 1.97, 43.27], [3.92, 5.91, 43.27], [2.57, 7.85, 43.26], [5.27, 5.94, 41.34], [1.19, 3.93, 41.33], [1.21, 7.87, 41.33], [5.27, 1.92, 41.32], [2.56, 0.01, 39.4], [3.89, 5.89, 39.39], [3.92, 1.95, 39.39], [2.57, 3.88, 39.38], [5.27, 1.98, 37.46], [1.19, 7.86, 37.45], [1.21, 3.91, 37.45], [5.27, 5.85, 37.44], [2.56, 3.94, 35.52], [3.89, 1.93, 35.51], [3.92, 5.87, 35.51], [2.57, 7.81, 35.5], [5.27, 5.9, 33.58], [1.19, 3.89, 33.57], [1.21, 7.84, 33.57], [5.27, 1.88, 33.56], [2.55, 7.87, 31.64], [3.89, 5.87, 31.66], [3.9, 1.92, 31.65], [2.56, 3.87, 31.6], [5.23, 1.96, 29.71], [1.18, 7.87, 29.67], [1.18, 3.88, 29.68], [5.31, 5.85, 29.75], [2.58, 3.98, 27.76], [4.05, 1.95, 27.65], [3.93, 5.86, 27.95], [2.63, 7.78, 27.74], [4.43, 5.95, 50.29], [2.1, 3.91, 50.31], [2.05, 0.05, 50.28], [4.39, 1.95, 50.26]], "relaxed_positions_A": [[3.43, 3.81, 7.29], [3.43, 0.14, 7.29], [2.8, 5.92, 7.97], [0.57, 1.97, 7.74], [5.25, 0.12, 8.15], [5.25, 3.83, 8.15], [4.91, 5.92, 8.3], [2.65, 1.98, 8.3], [1.57, 4.49, 9.25], [1.57, 7.35, 9.25], [4.4, 3.44, 9.9], [4.4, 0.51, 9.9], [0.15, 5.92, 10.56], [1.99, 1.97, 10.57], [2.67, 0.02, 10.93], [2.67, 3.92, 10.93], [3.39, 5.92, 11.18], [5.3, 1.97, 11.32], [1.04, 4.48, 12.08], [1.05, 7.35, 12.08], [3.73, 3.41, 12.69], [3.73, 0.53, 12.69], [2.61, 5.92, 13.43], [0.7, 1.97, 13.47], [0.0, 0.0, 13.79], [0.0, 3.94, 13.79], [4.71, 5.92, 14.12], [2.81, 1.97, 14.15], [1.68, 4.48, 14.89], [1.68, 7.36, 14.89], [4.39, 3.41, 15.55], [4.39, 0.53, 15.55], [0.1, 5.92, 16.28], [2.01, 1.97, 16.32], [2.71, 0.0, 16.65], [2.71, 3.94, 16.65], [3.41, 5.92, 16.97], [5.31, 1.97, 17.01], [1.03, 4.48, 17.75], [1.03, 7.36, 17.75], [3.73, 3.41, 18.4], [3.73, 0.53, 18.4], [2.61, 5.92, 19.14], [0.7, 1.97, 19.18], [0.0, 0.0, 19.51], [0.0, 3.94, 19.51], [4.71, 5.92, 19.83], [2.81, 1.97, 19.87], [1.68, 4.48, 20.61], [1.68, 7.36, 20.61], [4.4, 3.41, 21.25], [4.4, 0.54, 21.24], [0.07, 5.92, 22.15], [2.04, 1.98, 22.08], [2.72, 7.88, 22.29], [2.71, 3.95, 22.29], [3.31, 5.92, 22.57], [5.32, 1.98, 22.71], [1.12, 4.4, 23.51], [1.12, 7.45, 23.5], [3.77, 3.48, 24.08], [3.79, 0.5, 24.06], [2.67, 5.89, 24.76], [0.54, 1.98, 24.84], [-0.01, 7.82, 25.22], [5.38, 4.03, 25.26], [4.86, 5.93, 24.77], [2.62, 1.97, 25.21], [1.84, 4.13, 26.21], [1.87, 7.64, 26.18], [5.3, 5.92, 49.04], [1.17, 3.91, 49.03], [1.18, -0.0, 49.01], [5.25, 1.93, 49.01], [2.56, 0.0, 47.12], [3.9, 5.89, 47.11], [3.9, 1.96, 47.09], [2.55, 3.9, 47.08], [5.26, 1.98, 45.18], [1.18, 7.86, 45.17], [1.19, 3.92, 45.16], [5.26, 5.87, 45.15], [2.55, 3.95, 43.24], [3.88, 1.95, 43.23], [3.91, 5.89, 43.23], [2.55, 7.83, 43.22], [5.26, 5.92, 41.3], [1.17, 3.91, 41.29], [1.2, 7.85, 41.29], [5.26, 1.9, 41.28], [2.55, -0.01, 39.36], [3.88, 5.87, 39.35], [3.91, 1.93, 39.35], [2.55, 3.86, 39.34], [5.26, 1.95, 37.42], [1.17, 7.84, 37.41], [1.2, 3.89, 37.41], [5.26, 5.83, 37.4], [2.55, 3.92, 35.48], [3.88, 1.91, 35.46], [3.91, 5.85, 35.47], [2.55, 7.79, 35.46], [5.26, 5.88, 33.53], [1.17, 3.87, 33.52], [1.2, 7.82, 33.53], [5.26, 1.86, 33.51], [2.55, 7.84, 31.59], [3.88, 5.85, 31.6], [3.92, 1.89, 31.58], [2.56, 3.84, 31.56], [5.28, 1.91, 29.65], [1.21, 7.81, 29.6], [1.19, 3.87, 29.64], [5.29, 5.82, 29.69], [2.6, 3.98, 27.74], [4.04, 1.93, 27.63], [4.09, 5.8, 27.71], [2.67, 7.72, 27.7], [4.42, 5.92, 50.25], [2.08, 3.89, 50.26], [2.04, 0.03, 50.23], [4.37, 1.93, 50.22]], "largest_force_eV_per_A": 0.073}, "notes_on_the_results": {"warnings": ["Alone, the slab of Si₃Ge has states deep in its gap, as a face that isn't fully reconstructed does. Its bare levels, the dipole and the work may therefore be far from a real surface's, and so may the line-up where the crystals hardly bond."]}, "run_times": ["structure search with the learned potential PET-MAD and D3 (122 atoms): 349 s on 16 vCPUs (AMD EPYC).", "r²SCAN+rVV10 potentials and edges of a bulk crystal in our DFT code, 2 runs (4 to 20 atoms): 4 to 13 s each on 16 vCPUs (AMD EPYC).", "HSE06 band edges of a bulk crystal in our DFT code (20 atoms): 14 s on 60 vCPUs (AMD EPYC).", "HSE06 band edges of a bulk crystal in our DFT code (4 atoms): 7 s on 16 vCPUs (AMD EPYC).", "r²SCAN+rVV10 relaxation of a slab in our DFT code, 3 runs (52 to 122 atoms): 46 to 506 s each on 16 vCPUs (AMD EPYC, Intel Xeon).", "r²SCAN+rVV10 single point of a slab in our DFT code, 3 runs (52 to 122 atoms): 29 to 132 s each on 16 vCPUs (AMD EPYC, Intel Xeon)."]}